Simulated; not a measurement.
{"property": "local vibrational modes of a defect", "host": "cubic BN", "formula": "BN", "defect": "an interstitial H", "symbol": "H_i", "charge": "+1", "space_group_of_the_host": "F-43m", "series": ["Local modes of an interstitial atom in cubic BN", "Local modes of H_i in cubic BN, by charge", "Local modes of H_i(+1) across hosts"], "method": "Every value is calculated by DFT, and not measured, in the plane-wave PAW program VASP 6.6.1, and is in the meta-GGA r²SCAN unless it's under another method's name. The cell has 96 sites, on the lattice of r²SCAN in our DFT code, with one mean-value k-point, a cutoff of 500 eV and the PAW files B_GW, H_GW and N_GW_new. Its charge has a uniform background, and its forces no correction for that. Each run began with a rough one in PBEsol, from neutral atoms, whose mismatch in charge can set off a BRMIX warning there. The form and spin that it starts from were the lowest at this charge in HSE06, in a search of many sites, shapes and spins in our DFT code, on an earlier build, in which this charge is stable for some Fermi levels. That leaves out states whose carrier spreads into the host's bands. Such a search misses a lower form in about 4% of cases. r²SCAN relaxed that start, and moved the light atom (H#1) by ±0.02 Å along three axes. The other force constants began as the perfect supercell's in r²SCAN, with guessed springs for new bonds. Those that a local mode needs were then calculated, by further moves along it, until at least 95% of it lay along calculated moves. That analysis is by our own code. To compare methods, the screened hybrid HSE06 and the GGAs PBEsol and RPBE were each set to relax the defect in that cell, and to move it there along the highest of those modes, up to three (only the highest of a degenerate set), allowing for a small change in their shape. All keep that one lattice. Each method's own would change its values. A stretch's anharmonic levels solve Schrödinger's equation on r²SCAN's curve along that mode alone. That leaves out its coupling to bends, rotation and the neighbours' own motion, which matters most for H between two atoms or in a strong hydrogen bond. There is no dispersion term, spin–orbit coupling, temperature or zero-point expansion of the lattice.", "lab_check": "For modes of H, r²SCAN passed a check against 43 measured lines, mostly stretches, in Si, Ge, III–V and II–VI compounds and oxides. Taking the anharmonic fundamental where one is given, it was 3.3% off on average and 12% at worst, and its changes between defects in one host were 15% off, with the right sign in all 61 that were over 3%. Ten of those stretches have only a harmonic value, which was 5% too high on average. With the same anharmonic shifts, HSE06 was about 4% off (mostly too high), PBEsol 6% (mostly too low) and RPBE 3%. Over both H and heavier atoms, 45 isotope shifts were 4.6% off. Most of the measured lines were read in abstracts, reviews and tables, and no mode in a gap of the host's bands was among them.", "known_error": "In 95 defects in oxides, nitrides and other crystals with wide gaps, a cell of about twice this size changed local modes by 0.5% on average and 2.6% at most, but for one that relaxed otherwise. A 2×2×2 k-mesh changed those of about 120 defects by 0.2% on average and 3% at most. Harder PAW files at 950 eV changed 115 defects' modes by 0.5% on average and 7% at most. Moving every atom changed three defects' by at most 0.2%. A mode near a band's edge can count as local in one cell and not in another, and one can be missed if it's weakly localised, above all in a gap, or if it lies mostly on a displaced neighbour. Under 1,000 cm⁻¹ HSE06's values, which come from its forces, are now and then rough. ", "definitions": "A local mode here lies outside the perfect crystal's phonon bands (over 1% above their top, or in a gap and 2.5% clear of them), and has at least 30% of its kinetic energy on the light atoms and their neighbours. The defect's other atoms may have modes of their own, which are given apart, and only where they were calculated and lie over 2% above the bands. The point group is that of the atoms within about 3 Å of the defect, to 0.05 Å. Modes that it makes degenerate are given as one, at their mean, since the cell's shape and its k-points can split them, and can lower the point group too. Wavenumbers are harmonic unless they're called anharmonic, and are for each element's commonest isotope. Whether a mode shows in infrared absorption or Raman scattering isn't calculated. A light atom's force constants and own wavenumbers are with every other atom held, along its three principal axes, and aren't lines of a spectrum. Its quartiles are those of the wavenumbers among which its kinetic energy along that axis is shared once all atoms move. Inside the host's bands these are rough, since they rest mostly on the perfect crystal's force constants, and are no sharp lines. A small v is a vacancy.", "structure_in_r²SCAN": {"shape": "One H lies between the sites, with 1 N at 1.00 Å. Of the host's other atoms, these have drawn apart: N–B from 1.56 to 2.19 Å.", "point_group": "Cs", "atoms_Å": {"H#1": "0.000 0.000 0.000", "N#2": "-0.143 0.703 -0.703", "B#3": "1.181 -0.528 0.528", "N#4": "0.040 -1.226 1.226"}, "largest_force_left_eV/Å": 0.004}, "electrons_in_r²SCAN": {"net_spin_μB": 0, "least_gap_within_one_spin_at_the_k_point_eV": 4.66, "energies_of_other_net_spins_above_it_unrelaxed_eV": {"2 μB": 4.59}}, "top_of_the_host's_phonon_bands_in_r²SCAN": "1312 cm⁻¹, from the force constants of a perfect cell of 216 sites. Those lack the long-range field of the longest longitudinal optical waves, which may lie higher, or in a gap. Without that field a gap among the optical bands can also close, and a mode in it then isn't listed.", "local_modes": [{"r²SCAN_wavenumber_cm⁻¹": 3520, "degeneracy": 1, "lies": "168% above the host's phonon bands", "motion": "It mainly stretches N#2–H#1.", "shares_of_its_kinetic_energy": {"H#1": 0.94, "N#2": 0.06}, "moves_for_a_longest_of_1": {"H#1": "0.27 -0.68 0.68", "N#2": "-0.01 0.04 -0.04"}, "changes_of_bonds_with_those_moves": {"H#1–N#2": 1.06, "H#1–B#3": -0.75}, "direction_of_H#1's_move": "16° from a ⟨110⟩ direction", "isotopes_in_r²SCAN": [{"change": "D in place of H at H#1", "wavenumber_cm⁻¹": 2563, "shift_cm⁻¹": -957.4, "ratio_of_H's_to_D's": 1.374}, {"change": "¹⁵N in place of ¹⁴N at N#2", "wavenumber_cm⁻¹": 3514, "shift_cm⁻¹": -6.4}], "anharmonic_in_r²SCAN": {"fundamental_cm⁻¹": "not given, as the stretch pulls on the neighbours too hard for one coordinate to describe it, which makes its harmonic value rough too", "change_in_N#2–H#1_in_Å_and_energy_in_eV": ["-0.254 2.644", "-0.127 0.473", "0.000 0.000", "0.127 0.273", "0.254 0.865", "0.382 1.588"]}, "by_method_cm⁻¹": {"r²SCAN": 3520, "HSE06": 3542, "PBEsol": 3129, "RPBE": 3381}, "methods'_range_as_%_of_their_mean": 12.2}, {"r²SCAN_wavenumber_cm⁻¹": 1521, "degeneracy": 1, "lies": "16% above the host's phonon bands", "motion": "H#1 moves across its bond to N#2: a bend, or wag.", "shares_of_its_kinetic_energy": {"H#1": 0.75, "N#2": 0.11, "B#3": 0.09}, "moves_for_a_longest_of_1": {"H#1": "-0.98 -0.14 0.14", "N#2": "0.01 0.07 -0.07", "B#3": "0.07 -0.05 0.05"}, "changes_of_bonds_with_those_moves": {"H#1–N#2": 0.15, "H#1–B#3": 0.83}, "direction_of_H#1's_move": "11° from a ⟨100⟩ direction", "isotopes_in_r²SCAN": [{"change": "D in place of H at H#1", "no_value": "It then mixes with other modes, or no longer counts as local."}], "by_method_cm⁻¹": {"r²SCAN": 1521, "HSE06": 1535, "PBEsol": 1601, "RPBE": 1526}, "methods'_range_as_%_of_their_mean": 5.2}], "light_atoms_in_r²SCAN": [{"atom": "H#1", "neighbours_Å": {"N#2": 1.004, "B#3": 1.397}, "angle_between_them_°": 131, "nearest_N_O_or_F_that_it_faces": "N#4, at 1.73 Å from it and 2.73 Å from N#2, with an angle of 173° at the H", "principal_axes": [{"axis": "-0.29 0.68 -0.68", "force_constant_eV/Å²": 43.5, "own_wavenumber_cm⁻¹": 3424, "quartiles_cm⁻¹": [3520, 3520, 3520]}, {"axis": "0.96 0.20 -0.20", "force_constant_eV/Å²": 6.81, "own_wavenumber_cm⁻¹": 1356, "quartiles_cm⁻¹": [1240, 1520, 1520]}, {"axis": "0.00 0.71 0.71", "force_constant_eV/Å²": 1.97, "own_wavenumber_cm⁻¹": 728, "quartiles_cm⁻¹": [430, 630, 850]}], "harmonic_zero_point_energy_saved_by_D_meV": 96}], "bonds_by_method_Å": {"H#1–N#2": {"r²SCAN": 1.004, "HSE06": 1.005, "PBEsol": 1.036, "RPBE": 1.015}, "H#1···N#4": {"r²SCAN": 1.735, "HSE06": 1.726, "PBEsol": 1.668, "RPBE": 1.716}}, "host_crystal": {"primitive_cell_Å": ["1.8049 -1.8049 0.0000", "-1.8049 0.0000 -1.8049", "1.8049 1.8049 0.0000"], "supercell_matrices": {"96 sites": [[2, -2, 0], [4, 3, 3], [-2, 1, 3]]}}, "run_times": ["r²SCAN relaxation, force constants and local modes, in VASP, in the small cell (97 atoms): 1,195 s on 16 vCPUs (AMD EPYC).", "HSE06 relaxation and displacements, in VASP, in the small cell (97 atoms): 815 s on 16 vCPUs (AMD EPYC).", "PBEsol relaxation and displacements, in VASP, in the small cell (97 atoms): 160 s on 16 vCPUs (AMD EPYC).", "RPBE relaxation and displacements, in VASP, in the small cell (97 atoms): 175 s on 16 vCPUs (AMD EPYC).", "r²SCAN single point at another spin, in VASP, in the small cell (97 atoms): 86 s on 16 vCPUs (AMD EPYC)."]}